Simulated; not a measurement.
{"series": "Wet etching by HF₂⁻, with 4 further water molecules: Si–NHSiH₃, with NH₂ or F on the centre", "what_changes": "the number of F groups on the centre", "about": "These values are gathered from the members' own records, and the series may have further members that aren't given here. A pair of members is compared in the methods that have both. The methods disagree on it if two put it in opposite orders, each by more than any stated margin, and it's otherwise too close to tell if one is within that margin. Signs are counted likewise. A percentage is null where the mean size is within the margin. Agreement between methods doesn't show that they're right.", "quantities": [{"quantity": "the free-energy barrier at 25 °C, in kJ/mol, as the largest rise from the separate reactants, their complex or an intermediate", "methods_and_checks": ["Each cluster is a free molecule, whose name gives the bond that breaks after a dash, or as atoms 1 and 2 of its SMILES, and one step's rate isn't a film's etch rate. The functionals' values are def2-TZVPD single points by PySCF 2.15.1, in SMD water unless another continuum is named, on B3LYP-D4's structures, which a learned potential proposed, and with B3LYP-D4's vibrations. Any CCSD(T) is Psi4 1.11's DLPNO, with MP2's correction to the basis limit and ωB97M-V's solvation. The separate reactants are the cluster alone, and the etchant with its waters, each at 1 mol/L but for water, which is pure. Every method's barrier is along the path whose top is the lowest found by ωB97M-V, though it may start from a minimum beside that path, and every method's highest free energy is on that same path, which needn't be the lowest by the other methods. These calculations missed their check against measurements. ωB97M-V's barriers are 13 kJ/mol (17%) off on average for molecules in water, and order 49 of 53 clearly different pairs rightly, but its differences are about as far off as the measured ones are large. Against films' etch rates it's 27 kJ/mol (30%) off for Si, Ge and their compounds, and 44 (54%) too low for metals' oxides. It orders only 24 of 35 clear pairs of films rightly, and wrongly makes nitride faster than silica in dilute HF, and Ge slower than Si in H₂O₂."]}, {"quantity": "the path's highest free energy above the separate reactants at 25 °C, in kJ/mol", "methods_and_checks": ["Each cluster is a free molecule, whose name gives the bond that breaks after a dash, or as atoms 1 and 2 of its SMILES, and one step's rate isn't a film's etch rate. The functionals' values are def2-TZVPD single points by PySCF 2.15.1, in SMD water unless another continuum is named, on B3LYP-D4's structures, which a learned potential proposed, and with B3LYP-D4's vibrations. Any CCSD(T) is Psi4 1.11's DLPNO, with MP2's correction to the basis limit and ωB97M-V's solvation. The separate reactants are the cluster alone, and the etchant with its waters, each at 1 mol/L but for water, which is pure. Every method's barrier is along the path whose top is the lowest found by ωB97M-V, though it may start from a minimum beside that path, and every method's highest free energy is on that same path, which needn't be the lowest by the other methods. These calculations missed their check against measurements. ωB97M-V's barriers are 13 kJ/mol (17%) off on average for molecules in water, and order 49 of 53 clearly different pairs rightly, but its differences are about as far off as the measured ones are large. Against films' etch rates it's 27 kJ/mol (30%) off for Si, Ge and their compounds, and 44 (54%) too low for metals' oxides. It orders only 24 of 35 clear pairs of films rightly, and wrongly makes nitride faster than silica in dilute HF, and Ge slower than Si in H₂O₂."], "members": [{"member": "Si(NH₂)₂F–NHSiH₃", "ωB97M-V": 42.8, "PBE0-D3(BJ)": 43.6, "r²SCAN-D4": 35.9, "LC-ωPBE-D3(BJ)": 48.6, "ωB97M-V in C-PCM": 47.9}, {"member": "SiF₃–NHSiH₃", "ωB97M-V": 33.3, "PBE0-D3(BJ)": 34.6, "r²SCAN-D4": 29.1, "LC-ωPBE-D3(BJ)": 36.4, "ωB97M-V in C-PCM": 31.6}], "agreement": {"margin": 4.0, "all methods": {"on_each_member's_sign": {"agree": 2, "disagree": 0}, "on_each_pair's_order": {"agree": 1, "disagree": 0}}, "PBE0-D3(BJ) against ωB97M-V": {"on_each_member's_sign": {"agree": 2, "disagree": 0}, "on_each_pair's_order": {"agree": 1, "disagree": 0}, "mean_difference": 1.05, "mean_absolute_difference_as_percent_of_the_mean_size": 2.8, "mean_absolute_difference_in_changes_between_members_as_percent_of_their_mean_size": 5.3}, "r²SCAN-D4 against ωB97M-V": {"on_each_member's_sign": {"agree": 2, "disagree": 0}, "on_each_pair's_order": {"agree": 1, "disagree": 0}, "mean_difference": -5.55, "mean_absolute_difference_as_percent_of_the_mean_size": 14.6, "mean_absolute_difference_in_changes_between_members_as_percent_of_their_mean_size": 28.4}, "LC-ωPBE-D3(BJ) against ωB97M-V": {"on_each_member's_sign": {"agree": 2, "disagree": 0}, "on_each_pair's_order": {"agree": 1, "disagree": 0}, "mean_difference": 4.45, "mean_absolute_difference_as_percent_of_the_mean_size": 11.7, "mean_absolute_difference_in_changes_between_members_as_percent_of_their_mean_size": 28.4}, "ωB97M-V in C-PCM against ωB97M-V": {"on_each_member's_sign": {"agree": 2, "disagree": 0}, "on_each_pair's_order": {"agree": 1, "disagree": 0}, "mean_difference": 1.7, "mean_absolute_difference_as_percent_of_the_mean_size": 8.9, "mean_absolute_difference_in_changes_between_members_as_percent_of_their_mean_size": 71.6}}}]}